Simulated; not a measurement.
{"formula": "Ba2LaGaTe5", "space_group": "P-1", "property": "band gap", "method": {"name": "HSE06, without phonons or spin–orbit coupling, but for the values that name the coupling", "program": "dft", "known_error": "In our tests on 150 semiconductors to which it gave 1 to 4 eV, HSE06 missed the measured gap by 0.3 eV on average, and was up to about 1 eV too narrow in ionic ones."}, "notes": ["HSE06's band edges were sought on its k-mesh, at points where the ground state's bands lie at or near their edges, and where its own levels pointed to a narrower gap. So a place that symmetry doesn't fix is usually taken from those bands, and is only rough.", "The change that spin–orbit coupling makes to the gap is from HSE06 made self-consistent with it.", "In our tests on 16 gaps under 4 eV, HSE06 with the coupling was 0.2 eV narrower than measured on average, and it can be 1 eV narrower in an ionic crystal.", "Coordinates of k are in the reciprocal axes of the conventional cell."], "values": {"band_gap_eV": 1.65, "gap_type": "indirect", "valence_top_at": "Γ", "conduction_bottom_at": "zone-boundary point k = (0.5, 0, −0.5)", "least_direct_gap_eV": 2.08, "least_direct_gap_at": "near k = (−0.48, 0.02, 0.42)", "band_gap_with_spin_orbit_eV": 1.43, "least_direct_gap_with_spin_orbit_eV": 1.93}, "structure": {"cell": {"a": 7.819, "b": 9.423, "c": 10.204, "alpha": 103.68, "beta": 102.74, "gamma": 107.65}, "sites": [["Ba", "2i", 0.1405, 0.4815, 0.2995], ["Ba", "2i", 0.1528, 0.9893, 0.2916], ["La", "2i", 0.4986, 0.236, 0.9965], ["Ga", "2i", 0.3053, 0.372, 0.6877], ["Te", "2i", 0.0169, 0.7623, 0.509], ["Te", "2i", 0.1848, 0.9034, 0.9384], ["Te", "2i", 0.1922, 0.4036, 0.9231], ["Te", "2i", 0.4816, 0.6521, 0.676], ["Te", "2i", 0.486, 0.1771, 0.6695]], "relaxed_in": "r²SCAN+rVV10", "starting_structure": "a guess, made by putting other elements into a known structure and scaling its cell"}, "ground_state": {"method": "r²SCAN+rVV10", "program": "dft", "energy_above_hull_meV_per_atom": 9, "band_gap_eV": 1.37, "band_gap_with_spin_orbit_eV": 1.18, "magnetic_order": "none"}, "run_times": {"this_property": ["HSE06 single point with band energies, 2 runs (18 atoms): 21 s (8 k-points, bands at 2 k-points) and 41 s (18 k-points, bands at 7 k-points) on 32 vCPUs (Intel Xeon).", "HSE06+SOC single point with band energies (18 atoms, 8 k-points, bands at 2 k-points): 2.6 min on 32 vCPUs (Intel Xeon).", "Together these used 1.9 vCPU-hours."]}}